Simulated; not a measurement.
{"series": "Thermal ALD from Rh(C2H4)2(acac) and CH3OH", "what_changes": "the film or its face", "about": "These values are gathered from the members' own records, and the series may have further members that aren't given here. A pair of members is compared in the methods that have both. The methods disagree on it if two put it in opposite orders, each by more than any stated margin, and it's otherwise too close to tell if one is within that margin. Signs are counted likewise. A percentage is null where the mean size is within the margin. Agreement between methods doesn't show that they're right.", "quantities": [{"quantity": "the lowest temperature at which one dose of the precursor by itself leaves a C atom a nm² in broken ligands, in K", "methods_and_checks": ["Our own mean-field simulations of thermal ALD on one face of the film, every 25 °C from 50 to 650 °C, with rate constants from plane-wave DFT: rev-vdW-DF2's structures and vibrations, and each functional's single points. Doses are 10 Pa of the precursor for 2 s and 100 Pa of each co-reactant for 10 s. optB88-vdW is close kin to rev-vdW-DF2, and RPBE has no dispersion, which can give a molecule a false barrier to landing. The model has only the film's own surface and buries free carbon only where a quantity says so, so it can miss the decomposition that ends a real window. It assumes that by-products never return, so that an uphill cycle can run, that a dose of Si or B limits itself, and that just one layer of a compound film can react in a cycle, and mixes freely. It also assumes that H and a co-reactant's own species don't crowd the precursor's, though in DFT's layers they do. Many windows rest on that, so a note gives rev-vdW-DF2's value with shared crowding where it differs. Each cycle has its own list of steps, whose choice can change a carbon-bearing precursor's growth hundreds of times, and decide whether there is any. A full layer can jam, since a step's products need their whole size in it, which can give a false lack of growth. Growth can be very sensitive to those sizes: making one residue 7% smaller cut one cycle's a hundredfold, and giving fragments that differ only in H their own sizes, in place of one, moved some onsets by over 200 K, in several functionals alike. Growth counts as the film's where it's near its composition, the precursor doesn't go on depositing with its residues, and no one foreign solid stays favoured, with over one atom a nm² of its foreign elements on the face, through all the doses (in unlimited growth, the precursor's) of the last cycle, or of most of the last ones where they swing. One usually is after some dose, so a real film may be impure. Growth doesn't count as self-limited where a longer dose of the precursor, or of a co-reactant with Al or Zn, was found to raise the deposit steeply, to several layers. All four functionals put every checked deposition from a halide, a carbonyl or RuO4 too far uphill, by about half of its enthalpy's mean size, so a lack of growth, or etching, may be false even where they agree. This model missed our pass mark against published processes (70% of each outcome right, and temperatures within 50 K, better than guessing their median and 75% in order). So did an earlier version, whose cases guided its changes. It ran at its own doses, on flat faces, and is fitted to no case, but wasn't built blind to any. Growth counted, self-limited or not, at any temperature that the paper tried, unless one foreign solid stayed favoured. The figures are rev-vdW-DF2's. Its new cases are too few for a pass. Of 6 processes that grew the metal, it grew it in 3, but all of those are just old cases with one more dose. In 6 that grew an oxide or a nitride, it grew no metal, but nothing else either. For 7 precursors, its temperatures of decomposition were a mean 219 K from the published ones (42% of the absolute temperature; +162 K with its sign), or 120 K (23%; +40 K) if their carbon can become graphite, against 85 K for guessing their median. Many of the published ones are only upper bounds, and one is disputed. On the old cases, which are no test of the changes, it grew the metal in 19 of the 24 that did (RPBE in 4, and rev-vdW-DF2 in 2 if every adsorbate crowds every other), and wrongly in 3 of the 11 that didn't. It was off by 78 K (16%; +58 K) in 18 lowest reported temperatures of growth, against 47 K for guessing, and by 267 K (50%; +255 K) in 8 of decomposition, or 126 K (24%; +37 K) with graphite, against 86 K. Temperatures outside 50 to 650 °C count as those ends, and without graphite 9 of the 15 precursors didn't decompose below 650 °C. Most of the processes that grew the metal burn the ligands of Ru, Rh or Ir, and none confirms the model's growth from a chloride, or of a silicide or an aluminide. The model also missed our pass mark on published processes for Co, Cu, Ni, Pt, W and four nitrides, with no silicide or aluminide among them. They were listed beforehand, but the model was then changed after runs on closely related cycles, and a few weren't calculated. In rev-vdW-DF2 it grew the metal in 13 of 15 that did (7 if every adsorbate crowds every other, and 4 in RPBE), though two of those were only a Cu precursor's own decomposition. The count stayed at 13 until more of nitrogen's steps were added, which made it 14, but that came after these results had been seen, so the gain is no test. It grew the metal in just 2 of 12 more that had been set aside as poorer tests. It grew a conducting nitride in 2 of 10 that did, and only from 450 °C. Of 28 that gave an oxide, another nitride or nothing, it wrongly grew the conductor in 11 (4 with that crowding), and nothing in 14. With O₂ or O₃ as the only co-reactant, all 12 processes of Co, Cu, Ni and W really gave oxides, but it gave the metal in 7. It was off by a mean 122 K (23% of the absolute temperature; +89 K with its sign) in 11 lowest reported temperatures of growth, most of all on the nitrides, against 79 K for guessing their median. In 11 temperatures of decomposition, many only bounds and none on Cu or Ni, it was off by 264 K (51%; +264 K), or 135 K (26%; +84 K) with graphite, against 66 K. Those figures count as 650 °C the 2 that didn't grow below that, and the 7 that didn't decompose (1 with graphite)."], "members": [{"member": "Rh(100)", "note": "None up to 923 K in RPBE. Perhaps lower in rev-vdW-DF2, r²SCAN+rVV10 and optB88-vdW. The precursor's carbon has no sink in the model's main runs, so any that stays shuts the face, and limits the growth by assumption. A lack of deposition by the precursor alone, or a window's upper end, is therefore no sign that it's stable. In the other limit, if its carbon can also become graphite with no barrier, which may be too easy, the precursor alone first goes on depositing at 175 °C in rev-vdW-DF2. Only bare C atoms and chains become graphite, so any other fragments can jam the face, and delay that by over 100 K.", "rev-vdW-DF2": 323.0, "r²SCAN+rVV10": 323.0, "optB88-vdW": 323.0}, {"member": "Rh(111)", "note": "None up to 923 K in RPBE. Perhaps lower in rev-vdW-DF2, r²SCAN+rVV10 and optB88-vdW. The precursor's carbon has no sink in the model's main runs, so any that stays shuts the face, and limits the growth by assumption. A lack of deposition by the precursor alone, or a window's upper end, is therefore no sign that it's stable. In the other limit, if its carbon can also become graphite with no barrier, which may be too easy, the precursor alone first goes on depositing at 150 °C in rev-vdW-DF2. Only bare C atoms and chains become graphite, so any other fragments can jam the face, and delay that by over 100 K. Near or below the simulated amounts of CHC*, DFT's layers rebuild the face or react, so their saturation is unsure, and a real face may go on reacting.", "rev-vdW-DF2": 323.0, "r²SCAN+rVV10": 323.0, "optB88-vdW": 323.0}, {"member": "Rh(211)", "note": "None up to 923 K in RPBE. Perhaps lower in rev-vdW-DF2, r²SCAN+rVV10 and optB88-vdW. In the model all sites are alike, and each fragment and top has the best place that was found, so on this face every site can act as the step's edge, and the terraces have no paths of their own. The precursor's carbon has no sink in the model's main runs, so any that stays shuts the face, and limits the growth by assumption. A lack of deposition by the precursor alone, or a window's upper end, is therefore no sign that it's stable. In the other limit, if its carbon can also become graphite with no barrier, which may be too easy, the precursor alone first goes on depositing at 150 °C in rev-vdW-DF2. Only bare C atoms and chains become graphite, so any other fragments can jam the face, and delay that by over 100 K. Near or below the simulated amounts of C*, DFT's layers rebuild the face or react, so their saturation is unsure, and a real face may go on reacting.", "rev-vdW-DF2": 323.0, "r²SCAN+rVV10": 323.0, "optB88-vdW": 323.0}], "agreement": {"margin": 25.0, "all methods": {"on_each_member's_sign": {"agree": 3, "disagree": 0}, "on_each_pair's_order": {"agree": 0, "disagree": 0, "too_close_to_tell": 3}}, "r²SCAN+rVV10 against rev-vdW-DF2": {"on_each_member's_sign": {"agree": 3, "disagree": 0}, "on_each_pair's_order": {"agree": 0, "disagree": 0, "too_close_to_tell": 3}, "mean_difference": 0.0, "mean_absolute_difference_as_percent_of_the_mean_size": 0.0, "mean_absolute_difference_in_changes_between_members_as_percent_of_their_mean_size": null}, "optB88-vdW against rev-vdW-DF2": {"on_each_member's_sign": {"agree": 3, "disagree": 0}, "on_each_pair's_order": {"agree": 0, "disagree": 0, "too_close_to_tell": 3}, "mean_difference": 0.0, "mean_absolute_difference_as_percent_of_the_mean_size": 0.0, "mean_absolute_difference_in_changes_between_members_as_percent_of_their_mean_size": null}}}, {"quantity": "the lowest temperature at which the precursor by itself goes on depositing if its carbon can also become graphite with no barrier, in K", "methods_and_checks": ["Our own mean-field simulations of thermal ALD on one face of the film, every 25 °C from 50 to 650 °C, with rate constants from plane-wave DFT: rev-vdW-DF2's structures and vibrations, and each functional's single points. Doses are 10 Pa of the precursor for 2 s and 100 Pa of each co-reactant for 10 s. optB88-vdW is close kin to rev-vdW-DF2, and RPBE has no dispersion, which can give a molecule a false barrier to landing. The model has only the film's own surface and buries free carbon only where a quantity says so, so it can miss the decomposition that ends a real window. It assumes that by-products never return, so that an uphill cycle can run, that a dose of Si or B limits itself, and that just one layer of a compound film can react in a cycle, and mixes freely. It also assumes that H and a co-reactant's own species don't crowd the precursor's, though in DFT's layers they do. Many windows rest on that, so a note gives rev-vdW-DF2's value with shared crowding where it differs. Each cycle has its own list of steps, whose choice can change a carbon-bearing precursor's growth hundreds of times, and decide whether there is any. A full layer can jam, since a step's products need their whole size in it, which can give a false lack of growth. Growth can be very sensitive to those sizes: making one residue 7% smaller cut one cycle's a hundredfold, and giving fragments that differ only in H their own sizes, in place of one, moved some onsets by over 200 K, in several functionals alike. Growth counts as the film's where it's near its composition, the precursor doesn't go on depositing with its residues, and no one foreign solid stays favoured, with over one atom a nm² of its foreign elements on the face, through all the doses (in unlimited growth, the precursor's) of the last cycle, or of most of the last ones where they swing. One usually is after some dose, so a real film may be impure. Growth doesn't count as self-limited where a longer dose of the precursor, or of a co-reactant with Al or Zn, was found to raise the deposit steeply, to several layers. All four functionals put every checked deposition from a halide, a carbonyl or RuO4 too far uphill, by about half of its enthalpy's mean size, so a lack of growth, or etching, may be false even where they agree. This model missed our pass mark against published processes (70% of each outcome right, and temperatures within 50 K, better than guessing their median and 75% in order). So did an earlier version, whose cases guided its changes. It ran at its own doses, on flat faces, and is fitted to no case, but wasn't built blind to any. Growth counted, self-limited or not, at any temperature that the paper tried, unless one foreign solid stayed favoured. The figures are rev-vdW-DF2's. Its new cases are too few for a pass. Of 6 processes that grew the metal, it grew it in 3, but all of those are just old cases with one more dose. In 6 that grew an oxide or a nitride, it grew no metal, but nothing else either. For 7 precursors, its temperatures of decomposition were a mean 219 K from the published ones (42% of the absolute temperature; +162 K with its sign), or 120 K (23%; +40 K) if their carbon can become graphite, against 85 K for guessing their median. Many of the published ones are only upper bounds, and one is disputed. On the old cases, which are no test of the changes, it grew the metal in 19 of the 24 that did (RPBE in 4, and rev-vdW-DF2 in 2 if every adsorbate crowds every other), and wrongly in 3 of the 11 that didn't. It was off by 78 K (16%; +58 K) in 18 lowest reported temperatures of growth, against 47 K for guessing, and by 267 K (50%; +255 K) in 8 of decomposition, or 126 K (24%; +37 K) with graphite, against 86 K. Temperatures outside 50 to 650 °C count as those ends, and without graphite 9 of the 15 precursors didn't decompose below 650 °C. Most of the processes that grew the metal burn the ligands of Ru, Rh or Ir, and none confirms the model's growth from a chloride, or of a silicide or an aluminide. The model also missed our pass mark on published processes for Co, Cu, Ni, Pt, W and four nitrides, with no silicide or aluminide among them. They were listed beforehand, but the model was then changed after runs on closely related cycles, and a few weren't calculated. In rev-vdW-DF2 it grew the metal in 13 of 15 that did (7 if every adsorbate crowds every other, and 4 in RPBE), though two of those were only a Cu precursor's own decomposition. The count stayed at 13 until more of nitrogen's steps were added, which made it 14, but that came after these results had been seen, so the gain is no test. It grew the metal in just 2 of 12 more that had been set aside as poorer tests. It grew a conducting nitride in 2 of 10 that did, and only from 450 °C. Of 28 that gave an oxide, another nitride or nothing, it wrongly grew the conductor in 11 (4 with that crowding), and nothing in 14. With O₂ or O₃ as the only co-reactant, all 12 processes of Co, Cu, Ni and W really gave oxides, but it gave the metal in 7. It was off by a mean 122 K (23% of the absolute temperature; +89 K with its sign) in 11 lowest reported temperatures of growth, most of all on the nitrides, against 79 K for guessing their median. In 11 temperatures of decomposition, many only bounds and none on Cu or Ni, it was off by 264 K (51%; +264 K), or 135 K (26%; +84 K) with graphite, against 66 K. Those figures count as 650 °C the 2 that didn't grow below that, and the 7 that didn't decompose (1 with graphite)."], "members": [{"member": "Rh(100)", "note": "No temperature can be given in RPBE. The precursor's carbon has no sink in the model's main runs, so any that stays shuts the face, and limits the growth by assumption. A lack of deposition by the precursor alone, or a window's upper end, is therefore no sign that it's stable. In the other limit, if its carbon can also become graphite with no barrier, which may be too easy, the precursor alone first goes on depositing at 175 °C in rev-vdW-DF2. Only bare C atoms and chains become graphite, so any other fragments can jam the face, and delay that by over 100 K.", "rev-vdW-DF2": 448.0, "r²SCAN+rVV10": 473.0, "optB88-vdW": 423.0}, {"member": "Rh(111)", "note": "No temperature can be given in RPBE. The precursor's carbon has no sink in the model's main runs, so any that stays shuts the face, and limits the growth by assumption. A lack of deposition by the precursor alone, or a window's upper end, is therefore no sign that it's stable. In the other limit, if its carbon can also become graphite with no barrier, which may be too easy, the precursor alone first goes on depositing at 150 °C in rev-vdW-DF2. Only bare C atoms and chains become graphite, so any other fragments can jam the face, and delay that by over 100 K. Near or below the simulated amounts of CHC*, DFT's layers rebuild the face or react, so their saturation is unsure, and a real face may go on reacting.", "rev-vdW-DF2": 423.0, "r²SCAN+rVV10": 448.0, "optB88-vdW": 423.0}, {"member": "Rh(211)", "note": "No temperature can be given in RPBE. In the model all sites are alike, and each fragment and top has the best place that was found, so on this face every site can act as the step's edge, and the terraces have no paths of their own. The precursor's carbon has no sink in the model's main runs, so any that stays shuts the face, and limits the growth by assumption. A lack of deposition by the precursor alone, or a window's upper end, is therefore no sign that it's stable. In the other limit, if its carbon can also become graphite with no barrier, which may be too easy, the precursor alone first goes on depositing at 150 °C in rev-vdW-DF2. Only bare C atoms and chains become graphite, so any other fragments can jam the face, and delay that by over 100 K. Near or below the simulated amounts of C*, DFT's layers rebuild the face or react, so their saturation is unsure, and a real face may go on reacting.", "rev-vdW-DF2": 423.0, "r²SCAN+rVV10": 448.0, "optB88-vdW": 423.0}], "agreement": {"margin": 25.0, "all methods": {"on_each_member's_sign": {"agree": 3, "disagree": 0}, "on_each_pair's_order": {"agree": 0, "disagree": 0, "too_close_to_tell": 3}}, "r²SCAN+rVV10 against rev-vdW-DF2": {"on_each_member's_sign": {"agree": 3, "disagree": 0}, "on_each_pair's_order": {"agree": 0, "disagree": 0, "too_close_to_tell": 3}, "mean_difference": 25.0, "mean_absolute_difference_as_percent_of_the_mean_size": 5.8, "mean_absolute_difference_in_changes_between_members_as_percent_of_their_mean_size": null}, "optB88-vdW against rev-vdW-DF2": {"on_each_member's_sign": {"agree": 3, "disagree": 0}, "on_each_pair's_order": {"agree": 0, "disagree": 0, "too_close_to_tell": 3}, "mean_difference": -8.33, "mean_absolute_difference_as_percent_of_the_mean_size": 1.9, "mean_absolute_difference_in_changes_between_members_as_percent_of_their_mean_size": null}}}, {"quantity": "the width of the film's window of self-limited growth up to 400 °C, in K (25 for each temperature in it)", "methods_and_checks": ["Our own mean-field simulations of thermal ALD on one face of the film, every 25 °C from 50 to 650 °C, with rate constants from plane-wave DFT: rev-vdW-DF2's structures and vibrations, and each functional's single points. Doses are 10 Pa of the precursor for 2 s and 100 Pa of each co-reactant for 10 s. optB88-vdW is close kin to rev-vdW-DF2, and RPBE has no dispersion, which can give a molecule a false barrier to landing. The model has only the film's own surface and buries free carbon only where a quantity says so, so it can miss the decomposition that ends a real window. It assumes that by-products never return, so that an uphill cycle can run, that a dose of Si or B limits itself, and that just one layer of a compound film can react in a cycle, and mixes freely. It also assumes that H and a co-reactant's own species don't crowd the precursor's, though in DFT's layers they do. Many windows rest on that, so a note gives rev-vdW-DF2's value with shared crowding where it differs. Each cycle has its own list of steps, whose choice can change a carbon-bearing precursor's growth hundreds of times, and decide whether there is any. A full layer can jam, since a step's products need their whole size in it, which can give a false lack of growth. Growth can be very sensitive to those sizes: making one residue 7% smaller cut one cycle's a hundredfold, and giving fragments that differ only in H their own sizes, in place of one, moved some onsets by over 200 K, in several functionals alike. Growth counts as the film's where it's near its composition, the precursor doesn't go on depositing with its residues, and no one foreign solid stays favoured, with over one atom a nm² of its foreign elements on the face, through all the doses (in unlimited growth, the precursor's) of the last cycle, or of most of the last ones where they swing. One usually is after some dose, so a real film may be impure. Growth doesn't count as self-limited where a longer dose of the precursor, or of a co-reactant with Al or Zn, was found to raise the deposit steeply, to several layers. All four functionals put every checked deposition from a halide, a carbonyl or RuO4 too far uphill, by about half of its enthalpy's mean size, so a lack of growth, or etching, may be false even where they agree. This model missed our pass mark against published processes (70% of each outcome right, and temperatures within 50 K, better than guessing their median and 75% in order). So did an earlier version, whose cases guided its changes. It ran at its own doses, on flat faces, and is fitted to no case, but wasn't built blind to any. Growth counted, self-limited or not, at any temperature that the paper tried, unless one foreign solid stayed favoured. The figures are rev-vdW-DF2's. Its new cases are too few for a pass. Of 6 processes that grew the metal, it grew it in 3, but all of those are just old cases with one more dose. In 6 that grew an oxide or a nitride, it grew no metal, but nothing else either. For 7 precursors, its temperatures of decomposition were a mean 219 K from the published ones (42% of the absolute temperature; +162 K with its sign), or 120 K (23%; +40 K) if their carbon can become graphite, against 85 K for guessing their median. Many of the published ones are only upper bounds, and one is disputed. On the old cases, which are no test of the changes, it grew the metal in 19 of the 24 that did (RPBE in 4, and rev-vdW-DF2 in 2 if every adsorbate crowds every other), and wrongly in 3 of the 11 that didn't. It was off by 78 K (16%; +58 K) in 18 lowest reported temperatures of growth, against 47 K for guessing, and by 267 K (50%; +255 K) in 8 of decomposition, or 126 K (24%; +37 K) with graphite, against 86 K. Temperatures outside 50 to 650 °C count as those ends, and without graphite 9 of the 15 precursors didn't decompose below 650 °C. Most of the processes that grew the metal burn the ligands of Ru, Rh or Ir, and none confirms the model's growth from a chloride, or of a silicide or an aluminide. The model also missed our pass mark on published processes for Co, Cu, Ni, Pt, W and four nitrides, with no silicide or aluminide among them. They were listed beforehand, but the model was then changed after runs on closely related cycles, and a few weren't calculated. In rev-vdW-DF2 it grew the metal in 13 of 15 that did (7 if every adsorbate crowds every other, and 4 in RPBE), though two of those were only a Cu precursor's own decomposition. The count stayed at 13 until more of nitrogen's steps were added, which made it 14, but that came after these results had been seen, so the gain is no test. It grew the metal in just 2 of 12 more that had been set aside as poorer tests. It grew a conducting nitride in 2 of 10 that did, and only from 450 °C. Of 28 that gave an oxide, another nitride or nothing, it wrongly grew the conductor in 11 (4 with that crowding), and nothing in 14. With O₂ or O₃ as the only co-reactant, all 12 processes of Co, Cu, Ni and W really gave oxides, but it gave the metal in 7. It was off by a mean 122 K (23% of the absolute temperature; +89 K with its sign) in 11 lowest reported temperatures of growth, most of all on the nitrides, against 79 K for guessing their median. In 11 temperatures of decomposition, many only bounds and none on Cu or Ni, it was off by 264 K (51%; +264 K), or 135 K (26%; +84 K) with graphite, against 66 K. Those figures count as 650 °C the 2 that didn't grow below that, and the 7 that didn't decompose (1 with graphite)."], "members": [{"member": "Rh(100)", "note": "The precursor's carbon has no sink in the model's main runs, so any that stays shuts the face, and limits the growth by assumption. A lack of deposition by the precursor alone, or a window's upper end, is therefore no sign that it's stable. In the other limit, if its carbon can also become graphite with no barrier, which may be too easy, the precursor alone first goes on depositing at 175 °C in rev-vdW-DF2. Only bare C atoms and chains become graphite, so any other fragments can jam the face, and delay that by over 100 K.", "rev-vdW-DF2": 0.0, "r²SCAN+rVV10": 0.0, "optB88-vdW": 0.0, "RPBE": 0.0}, {"member": "Rh(111)", "note": "The precursor's carbon has no sink in the model's main runs, so any that stays shuts the face, and limits the growth by assumption. A lack of deposition by the precursor alone, or a window's upper end, is therefore no sign that it's stable. In the other limit, if its carbon can also become graphite with no barrier, which may be too easy, the precursor alone first goes on depositing at 150 °C in rev-vdW-DF2. Only bare C atoms and chains become graphite, so any other fragments can jam the face, and delay that by over 100 K. Near or below the simulated amounts of CHC*, DFT's layers rebuild the face or react, so their saturation is unsure, and a real face may go on reacting.", "rev-vdW-DF2": 0.0, "r²SCAN+rVV10": 0.0, "optB88-vdW": 0.0, "RPBE": 0.0}, {"member": "Rh(211)", "note": "In the model all sites are alike, and each fragment and top has the best place that was found, so on this face every site can act as the step's edge, and the terraces have no paths of their own. The precursor's carbon has no sink in the model's main runs, so any that stays shuts the face, and limits the growth by assumption. A lack of deposition by the precursor alone, or a window's upper end, is therefore no sign that it's stable. In the other limit, if its carbon can also become graphite with no barrier, which may be too easy, the precursor alone first goes on depositing at 150 °C in rev-vdW-DF2. Only bare C atoms and chains become graphite, so any other fragments can jam the face, and delay that by over 100 K. Near or below the simulated amounts of C*, DFT's layers rebuild the face or react, so their saturation is unsure, and a real face may go on reacting.", "rev-vdW-DF2": 0.0, "r²SCAN+rVV10": 0.0, "optB88-vdW": 0.0, "RPBE": 0.0}], "agreement": {"margin": 25.0, "all methods but RPBE": {"on_each_member's_sign": {"agree": 0, "disagree": 0, "too_close_to_tell": 3}, "on_each_pair's_order": {"agree": 0, "disagree": 0, "too_close_to_tell": 3}}, "all methods": {"on_each_member's_sign": {"agree": 0, "disagree": 0, "too_close_to_tell": 3}, "on_each_pair's_order": {"agree": 0, "disagree": 0, "too_close_to_tell": 3}}, "r²SCAN+rVV10 against rev-vdW-DF2": {"on_each_member's_sign": {"agree": 0, "disagree": 0, "too_close_to_tell": 3}, "on_each_pair's_order": {"agree": 0, "disagree": 0, "too_close_to_tell": 3}, "mean_difference": 0.0, "mean_absolute_difference_as_percent_of_the_mean_size": null, "mean_absolute_difference_in_changes_between_members_as_percent_of_their_mean_size": null}, "optB88-vdW against rev-vdW-DF2": {"on_each_member's_sign": {"agree": 0, "disagree": 0, "too_close_to_tell": 3}, "on_each_pair's_order": {"agree": 0, "disagree": 0, "too_close_to_tell": 3}, "mean_difference": 0.0, "mean_absolute_difference_as_percent_of_the_mean_size": null, "mean_absolute_difference_in_changes_between_members_as_percent_of_their_mean_size": null}, "RPBE against rev-vdW-DF2": {"on_each_member's_sign": {"agree": 0, "disagree": 0, "too_close_to_tell": 3}, "on_each_pair's_order": {"agree": 0, "disagree": 0, "too_close_to_tell": 3}, "mean_difference": 0.0, "mean_absolute_difference_as_percent_of_the_mean_size": null, "mean_absolute_difference_in_changes_between_members_as_percent_of_their_mean_size": null}}}]}